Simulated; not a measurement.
{"formula": "La4Sn2As", "space_group": "I-42d", "property": "plasma frequency and Fermi velocity", "method": {"name": "r²SCAN", "program": "The DFT code and BoltzTraP2 26.3.1", "known_error": "In our tests on 28 metals, its plasma frequencies missed the measured ones by 13% in the median and were mostly too high, most of all in the magnets Fe and FeSn, at 1.7 and 2.6 times the measured."}, "notes": ["BoltzTraP2 interpolated the bands from 59 irreducible k-points. The sums over the Fermi surface are at 300 K, without spin–orbit coupling. The plasma frequency is Drude's, unscreened. All electrons are taken to have one mean free path λ, which isn't calculated. Correlations that make electrons heavier are left out.", "These are the figures of the magnetic order that is given, and can change much with that order."], "caution": "The crystal's structure or ground state is in some doubt; see the notes after the results.", "values": {"plasma_frequency_eV": 1.58, "rms_fermi_velocity_1e5_m_per_s": 1.99, "resistivity_times_mean_free_path_1e-16_ohm_m2": 43.2, "lowest_plasma_frequency_eV": 1.15, "highest_plasma_frequency_eV": 1.76, "resistivity_times_mean_free_path_along_best_axis_1e-16_ohm_m2": 35.8, "resistivity_times_mean_free_path_along_worst_axis_1e-16_ohm_m2": 73.7, "spin_polarisation_of_current_percent": 57}, "structure": {"cell": {"a": 9.613, "c": 9.744}, "sites": [["La", "16e", 0.0695, 0.1906, 0.3021], ["Sn", "8d", 0.3795, 0.25, 0.125], ["As", "4a", 0, 0, 0]], "relaxed_in": "r²SCAN", "starting_structure": "a guess, made by putting other elements into a structure that a learned potential had relaxed, and scaling its cell"}, "ground_state": {"method": "r²SCAN", "program": "dft", "energy_above_hull_meV_per_atom": 44, "magnetic_order": "ferromagnetic", "kind_of_order_is_decided_in_this_method": false}, "notes_on_the_results": {"notes": ["The plasma frequency is 1.76 eV in the ab plane and 1.15 along c, with a root mean square of 1.58.", "The resistivity times λ is 35.8 × 10⁻¹⁶ Ω m² in the ab plane and 73.7 along c, with a harmonic mean of 43.2.", "The mean plasma frequency is 1.40 eV for the majority spin and 0.73 eV for the minority spin, which add in squares. In these sums the two spins have 0.49 and 0.29 states per eV and atom, with root-mean-square velocities of 2.21 and 1.53 × 10⁵ m/s. With one relaxation time, the current's spin polarisation is 57%, in favour of the majority spin.", "The remaining notes are on the crystal's structure and ground state.", "The magnetic order is undecided, since the lowest states are too close to rank with confidence. DFT often gives a metal weak moments that the real one lacks, so this one's may not be real."]}, "run_times": {"this_property": ["r²SCAN single point with band energies, 3 runs (14 atoms, 192 k-points, spin-polarised): from 51 s (bands at 27 k-points) to 4.7 min (bands at 320 k-points) on 16 vCPUs (AMD EPYC), summing to 6.8 min.", "BoltzTraP2, band interpolation and Boltzmann transport, 2 runs (14 atoms, 17 bands): 3 s (27 irreducible k-points) and 3 s (59 irreducible k-points) on 4 vCPUs (AMD EPYC).", "Together these used 1.8 vCPU-hours."]}}